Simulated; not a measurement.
{"series": "Reactions of NbI5 in the gas: abstraction at Nb–I", "what_changes": "the other molecule", "about": "These values are gathered from the members' own records, and the series may have further members that aren't given here. A pair of members is compared in the methods that have both. The methods disagree on it if two put it in opposite orders, each by more than any stated margin, and it's otherwise too close to tell if one is within that margin. Signs are counted likewise. A percentage is null where the mean size is within the margin. Agreement between methods doesn't show that they're right.", "quantities": [{"quantity": "the reaction's enthalpy at 298 K, in kJ/mol", "methods_and_checks": ["Single points in def2-TZVPD in PySCF, on ωB97X-D3(BJ) structures (or in a few cases ωB97X-V's) that the learned potential OrbMol-v2 proposed, with harmonic thermal terms. Each is one reaction of free molecules in the gas, which was listed by rule, and the pair may react faster in another way. Against measurements on small molecules, ωB97M-V missed three of our five marks. Its reaction enthalpies are off by 7 kJ/mol on average (8%) in 27 cases with no transition metal, which passed, and by 20 (24%) in 14 with one, which missed. Its 16 rates of abstraction are off threefold on average, which passed. Its 12 other rates are off twentyfold, and their changes between like cases by 106%, which missed. The worst are its only two of transition metals: Ti(NMe2)4 with NH3 is ten million times too slow, for no known reason, and Fe(CO)4 with H2, which changes spin, 20,000 times too fast. Its 20 activation energies are off by 7 kJ/mol (42%), which missed. In that order CCSD(T), which lacks that Ti case, is off by 6%, 16%, elevenfold, eightfold and 21%. Four more cases have no calculated rate. Nearly all the rates are of silanes and germanes, and none is of Mo, W, Ru, Rh or Ir, nor of an exchange between centres, a silylation, an addition to an oxo or a transfer of O."], "members": [{"member": "NbI5 + CH3 → NbI4 + CH3I", "note": "Its own record has doubts.", "ωB97M-V": -139.0, "PW6B95-D3(BJ)": -103.1, "PBE0-D3(BJ)": -104.8, "r²SCAN-D4": -83.0}, {"member": "NbI5 + H → NbI4 + HI", "ωB97M-V": -198.3, "PW6B95-D3(BJ)": -160.2, "PBE0-D3(BJ)": -159.6, "r²SCAN-D4": -156.7}, {"member": "NbI5 + SiCl3 → NbI4 + SiCl3I", "ωB97M-V": -209.2, "PW6B95-D3(BJ)": -163.6, "PBE0-D3(BJ)": -167.4, "r²SCAN-D4": -152.4}, {"member": "NbI5 + SiH3 → NbI4 + SiH3I", "note": "Its own record has doubts.", "ωB97M-V": -215.0, "PW6B95-D3(BJ)": -174.8, "PBE0-D3(BJ)": -175.9, "r²SCAN-D4": -161.9}], "agreement": {"margin": 4.0, "all methods": {"on_each_member's_sign": {"agree": 4, "disagree": 0}, "on_each_pair's_order": {"agree": 5, "disagree": 1}}, "PW6B95-D3(BJ) against ωB97M-V": {"on_each_member's_sign": {"agree": 4, "disagree": 0}, "on_each_pair's_order": {"agree": 5, "disagree": 0, "too_close_to_tell": 1}, "mean_difference": 40.0, "mean_absolute_difference_as_percent_of_the_mean_size": 21.0, "mean_absolute_difference_in_changes_between_members_as_percent_of_their_mean_size": 13.1}, "PBE0-D3(BJ) against ωB97M-V": {"on_each_member's_sign": {"agree": 4, "disagree": 0}, "on_each_pair's_order": {"agree": 6, "disagree": 0}, "mean_difference": 38.5, "mean_absolute_difference_as_percent_of_the_mean_size": 20.2, "mean_absolute_difference_in_changes_between_members_as_percent_of_their_mean_size": 9.7}, "r²SCAN-D4 against ωB97M-V": {"on_each_member's_sign": {"agree": 4, "disagree": 0}, "on_each_pair's_order": {"agree": 5, "disagree": 1}, "mean_difference": 51.9, "mean_absolute_difference_as_percent_of_the_mean_size": 27.2, "mean_absolute_difference_in_changes_between_members_as_percent_of_their_mean_size": 20.3}}}, {"quantity": "the enthalpy of the fastest path's highest saddle over the free reactants at 298 K, in kJ/mol", "methods_and_checks": ["Single points in def2-TZVPD in PySCF, on ωB97X-D3(BJ) structures (or in a few cases ωB97X-V's) that the learned potential OrbMol-v2 proposed, with harmonic thermal terms. Each is one reaction of free molecules in the gas, which was listed by rule, and the pair may react faster in another way. Against measurements on small molecules, ωB97M-V missed three of our five marks. Its reaction enthalpies are off by 7 kJ/mol on average (8%) in 27 cases with no transition metal, which passed, and by 20 (24%) in 14 with one, which missed. Its 16 rates of abstraction are off threefold on average, which passed. Its 12 other rates are off twentyfold, and their changes between like cases by 106%, which missed. The worst are its only two of transition metals: Ti(NMe2)4 with NH3 is ten million times too slow, for no known reason, and Fe(CO)4 with H2, which changes spin, 20,000 times too fast. Its 20 activation energies are off by 7 kJ/mol (42%), which missed. In that order CCSD(T), which lacks that Ti case, is off by 6%, 16%, elevenfold, eightfold and 21%. Four more cases have no calculated rate. Nearly all the rates are of silanes and germanes, and none is of Mo, W, Ru, Rh or Ir, nor of an exchange between centres, a silylation, an addition to an oxo or a transfer of O."], "members": [{"member": "NbI5 + CH3 → NbI4 + CH3I", "note": "Its own record has doubts.", "ωB97M-V": -1.0, "PW6B95-D3(BJ)": -8.3, "PBE0-D3(BJ)": -8.5, "r²SCAN-D4": -7.3}, {"member": "NbI5 + H → NbI4 + HI", "ωB97M-V": 1.0, "PW6B95-D3(BJ)": -5.3, "PBE0-D3(BJ)": -6.2, "r²SCAN-D4": -11.2}], "agreement": {"margin": 4.0, "all methods": {"on_each_member's_sign": {"agree": 0, "disagree": 0, "too_close_to_tell": 2}, "on_each_pair's_order": {"agree": 0, "disagree": 0, "too_close_to_tell": 1}}, "PW6B95-D3(BJ) against ωB97M-V": {"on_each_member's_sign": {"agree": 0, "disagree": 0, "too_close_to_tell": 2}, "on_each_pair's_order": {"agree": 0, "disagree": 0, "too_close_to_tell": 1}, "mean_difference": -6.8, "mean_absolute_difference_as_percent_of_the_mean_size": null, "mean_absolute_difference_in_changes_between_members_as_percent_of_their_mean_size": null}, "PBE0-D3(BJ) against ωB97M-V": {"on_each_member's_sign": {"agree": 0, "disagree": 0, "too_close_to_tell": 2}, "on_each_pair's_order": {"agree": 0, "disagree": 0, "too_close_to_tell": 1}, "mean_difference": -7.35, "mean_absolute_difference_as_percent_of_the_mean_size": null, "mean_absolute_difference_in_changes_between_members_as_percent_of_their_mean_size": null}, "r²SCAN-D4 against ωB97M-V": {"on_each_member's_sign": {"agree": 0, "disagree": 0, "too_close_to_tell": 2}, "on_each_pair's_order": {"agree": 0, "disagree": 0, "too_close_to_tell": 1}, "mean_difference": -9.25, "mean_absolute_difference_as_percent_of_the_mean_size": null, "mean_absolute_difference_in_changes_between_members_as_percent_of_their_mean_size": null}}}]}